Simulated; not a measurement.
{"material": "Fm-3m PbTe(100) on Ibam Ba₂ZnBi₂(010)", "family": "junctions of semiconductors and insulators", "design": {"substrate": "Ba2ZnBi2", "film": "PbTe", "fit": 1}, "method": "One abrupt interface between two stoichiometric slabs in vacuum, at 0 K, with the film strained to the substrate. Indices are on the axes of each space group's standard setting. Each crystal was relaxed beforehand in r²SCAN+rVV10 in VASP. The learned potential PET-MAD ranked its faces and endings, and with D3 chose the arrangement, and but for magnetic metals and some other magnets set the film's thinning and inner displacements and each slab's far face, which DFT holds as they are. r²SCAN+rVV10 in our DFT code (PAW, 480 eV, dipole correction) relaxed up to 6 Å on each side of the interface, and the same atoms of each slab alone, for up to three pairs of endings. The values are those of the pair with the highest work of separation less the cost of its two cuts, which is the potential's less what the bare slabs gain in DFT. Band edges are those of the unstrained bulk crystals in HSE06, plus any spin–orbit shift, lined up by the atoms' potentials in each slab's middle, and followed to the interface along any field there. The spin–orbit shifts of Ba₂ZnBi₂ and PbTe are HSE06's own, on that build. They're how far the whole zone's edges move, against the mean potential, when the coupling is turned on.", "check_against_measurements": {"summary": "The valence offsets were compared with published measurements on 103 pairs, whatever face was measured, and the conduction offsets on 40, many of them derived from measured gaps. They were 0.91 and 0.93 eV off (root mean square). Half of the valence offsets were within 0.38 eV, but 19 missed by over 1 eV, and the worst by 3.9 eV. Sorted afterwards, those with a face that is said to be made neutral by a partly filled plane, or with a warning of a field, did no better than predicting no change, and those with a gap of over 6 eV were about 1.2 eV off. The work and the dipole are unchecked. About a fifth of the library was added after this comparison: most of its magnets, ordered alloys and semimetals, every crystal of over 24 atoms, and those with Pr, Nd or a noble gas.", "properties": {"valence offset": {"bar": "missed, with a mean error in a change of 0.92 eV, against a bar of 0.35 and 1.76 for predicting no change", "least_change_taken_as_resolved": "0.95 eV"}, "conduction offset": {"bar": "missed, with a mean error in a change of 0.70 eV, against a bar of 0.35 and 1.42 for predicting no change", "least_change_taken_as_resolved": "0.95 eV"}}}, "known_limit": "Our DFT code often warns that a k-mesh, which is shifted off Γ, lacks the crystal's symmetry. For 107 bulk crystals with that warning, the HSE06 gaps were within 0.1 eV of VASP's. Its effect on the slabs is untested.", "warnings": ["Nothing tests how far the two crystals would react in time, or whether this interface could be grown. Other faces, endings or oxygen contents can give very different values."], "caution": "Some of these results are doubtful; see the notes after them.", "substrate": {"formula": "Ba2ZnBi2", "space_group": "Ibam", "lattice_lengths_A": [7.304, 14.387, 7.094], "face": "(010)", "cells_in_the_ending": 1, "outer_planes_before_relaxing": "Ba₂, Bi₂ at 0.3 Å, Zn₂ at 1.9 Å", "on_the_relaxed_bare_face": "each element's outermost atom lies at a depth of 0.0 Å for Ba, 0.3 Å for Bi and 1.9 Å for Zn", "hse06_gap_eV": null, "r2scan_rvv10_gap_without_spin_orbit_coupling_eV": 0.37, "spin_orbit_coupling_included": true, "bare_ionisation_energy_eV": null, "bare_electron_affinity_eV": null}, "film": {"formula": "PbTe", "space_group": "Fm-3m", "lattice_lengths_A": [6.508, 6.508, 6.508], "face": "(100)", "cells_in_the_ending": 1, "outer_planes_before_relaxing": "PbTe, PbTe at 3.3 Å", "on_the_relaxed_bare_face": "each element's outermost atom lies at a depth of 0.0 Å for Te and 0.2 Å for Pb", "note": "The lattice lengths are the unstrained crystal's, and the bare levels the strained film's.", "hse06_gap_eV": 0.2, "r2scan_rvv10_gap_without_spin_orbit_coupling_eV": 1.03, "spin_orbit_coupling_included": true, "bare_ionisation_energy_eV": 4.67, "bare_electron_affinity_eV": 4.47}, "fit": "5 cells of PbTe(100) on 2 of Ba₂ZnBi₂(010), with [031] along [101], in 103.6 Å² and 150 atoms; the film is strained by +0.4% and −2.5% in the plane and +0.3% along its normal", "values": {"valence_offset_eV": null, "conduction_offset_eV": null, "work_of_separation_J_per_m2": 0.61, "shortest_distance_across_A": 3.29, "interface_dipole_eV": null, "alignment": null}, "standard_errors": {}, "definitions": {"valence_offset_eV": "The film's valence edge less the substrate's.", "conduction_offset_eV": "The film's conduction edge less the substrate's.", "work_of_separation_J_per_m2": "The energy to part the interface into two relaxed slabs, with the film still strained.", "shortest_distance_across_A": "The shortest distance between an atom of the substrate and one of the film.", "interface_dipole_eV": "How far joining raises the film's levels against the substrate's, from where a common vacuum level puts them."}, "search": ["the learned potential PET-MAD, with D3's dispersion, relaxed 32 placings, and has a work of separation of 0.59 J/m² for this one", "Ba₂ZnBi₂ ends, before relaxing and in one cell of its face, in Ba₂, Bi₂ at 0.3 Å, Zn₂ at 1.9 Å", "PbTe ends, before relaxing and in one cell of its face, in PbTe, PbTe at 3.3 Å"], "other_endings": [], "bonding": "shortest distance across 3.29 Å (Pb–Bi, the film's atom first); contacts within 1.17 times their covalent radii and 0.7 Å of both atoms' shortest: Pb–Bi 2.9 per nm² at 3.29–3.39 Å, Te–Ba 6.8 per nm² at 3.48–4.04 Å, Pb–Ba 6.8 per nm² at 3.57–4.16 Å", "structure": {"cell_A": [[7.094, 7.304, 0.0], [-7.094, 7.304, 0.0], [0.0, 0.0, 61.44]], "symbols": "Ba Ba Bi Bi Zn Zn Bi Bi Ba Ba Ba Ba Bi Bi Zn Zn Bi Bi Ba Ba Ba Ba Bi Bi Zn Zn Bi Bi Ba Ba Ba Ba Bi Bi Zn Zn Bi Bi Ba Ba Ba Ba Bi Bi Zn Zn Bi Bi Ba Ba Ba Ba Bi Bi Zn Zn Bi Bi Ba Ba Ba Ba Bi Bi Zn Zn Bi Bi Ba Ba Ba Ba Bi Bi Zn Zn Bi Bi Ba Ba Pb Te Pb Te Pb Te Pb Te Pb Te Pb Te Pb Te Pb Te Pb Te Pb Te Pb Te Pb Te Pb Te Pb Te Pb Te Pb Te Pb Te Pb Te Pb Te Pb Te Pb Te Pb Te Pb Te Pb Te Pb Te Pb Te Pb Te Pb Te Pb Te Pb Te Pb Te Pb Te Pb Te Pb Te Pb Te", "substrate_atoms": 80, "positions_from_the_learned_potential_A": [[3.54, 5.75, 6.67], [0.0, 8.87, 6.67], [-0.0, 5.17, 6.93], [-3.54, 9.45, 6.92], [-1.77, 10.96, 8.58], [1.77, 3.66, 8.58], [0.0, 9.43, 10.18], [3.55, 5.18, 10.18], [-3.55, 8.82, 10.53], [0.0, 5.79, 10.53], [-0.0, 9.44, 13.83], [3.55, 5.16, 13.83], [-3.55, 8.83, 14.16], [0.0, 5.78, 14.16], [-5.32, 7.3, 15.78], [-1.77, 7.3, 15.78], [3.55, 5.78, 17.4], [-0.0, 8.83, 17.4], [0.0, 5.16, 17.73], [-3.55, 9.44, 17.73], [3.55, 5.79, 21.02], [-0.0, 8.82, 21.02], [0.0, 5.18, 21.35], [-3.55, 9.43, 21.35], [-1.77, 10.96, 22.97], [1.77, 3.65, 22.97], [-0.0, 9.43, 24.59], [3.55, 5.18, 24.59], [-3.55, 8.82, 24.92], [0.0, 5.79, 24.92], [-0.01, 9.41, 28.23], [3.53, 5.13, 28.18], [-3.54, 8.85, 28.6], [-0.02, 5.71, 28.62], [-5.29, 7.28, 30.13], [-1.76, 7.3, 30.22], [3.59, 5.65, 31.7], [0.05, 8.69, 31.87], [-0.02, 5.03, 32.2], [-3.54, 9.43, 32.22], [-3.55, 5.75, 6.67], [0.0, 1.57, 6.67], [-0.0, 12.48, 6.93], [3.55, 9.45, 6.92], [-1.77, 3.66, 8.58], [1.77, 10.96, 8.58], [0.0, 2.12, 10.18], [-3.55, 5.18, 10.18], [3.55, 8.82, 10.53], [0.0, 13.09, 10.53], [-0.0, 2.14, 13.83], [-3.55, 5.16, 13.83], [3.55, 8.83, 14.16], [0.0, 13.08, 14.16], [1.77, 7.3, 15.78], [5.32, 7.3, 15.78], [-3.55, 5.78, 17.4], [-0.0, 1.53, 17.4], [0.0, 12.47, 17.73], [3.55, 9.44, 17.73], [-3.55, 5.79, 21.02], [-0.0, 1.51, 21.02], [0.0, 12.48, 21.35], [3.55, 9.43, 21.35], [-1.77, 3.65, 22.97], [1.77, 10.96, 22.97], [-0.0, 2.12, 24.59], [-3.55, 5.18, 24.59], [3.55, 8.82, 24.92], [0.0, 13.09, 24.92], [-0.03, 2.12, 28.2], [-3.54, 5.15, 28.21], [3.53, 8.81, 28.58], [0.0, 13.08, 28.53], [1.73, 7.3, 30.18], [5.29, 7.27, 30.15], [-3.62, 5.81, 31.81], [-0.08, 1.49, 31.72], [0.01, 12.38, 32.01], [3.51, 9.39, 32.21], [-4.05, 7.66, 54.61], [-2.62, 4.73, 54.77], [-2.61, 4.72, 51.64], [-4.03, 7.64, 51.53], [-4.03, 7.65, 48.25], [-2.62, 4.73, 48.25], [-2.62, 4.73, 44.99], [-4.03, 7.65, 44.99], [-4.03, 7.65, 41.72], [-2.62, 4.73, 41.72], [-2.57, 4.68, 38.42], [-4.04, 7.61, 38.43], [-3.94, 7.05, 34.89], [-2.45, 4.49, 35.23], [0.21, 6.2, 54.61], [1.63, 3.26, 54.77], [1.64, 3.26, 51.64], [0.22, 6.18, 51.53], [0.22, 6.19, 48.25], [1.64, 3.27, 48.25], [1.64, 3.27, 44.99], [0.22, 6.19, 44.99], [0.22, 6.19, 41.72], [1.64, 3.27, 41.72], [1.71, 3.23, 38.35], [0.24, 6.22, 38.41], [0.21, 6.6, 35.41], [1.69, 3.37, 35.09], [1.63, 10.59, 54.61], [3.05, 7.65, 54.77], [3.06, 7.65, 51.64], [1.64, 10.56, 51.53], [1.64, 10.57, 48.25], [3.06, 7.65, 48.25], [3.06, 7.65, 44.99], [1.64, 10.57, 44.99], [1.64, 10.57, 41.72], [3.06, 7.65, 41.72], [3.15, 7.68, 38.52], [1.63, 10.57, 38.43], [1.45, 10.48, 35.38], [3.09, 7.81, 35.36], [-1.21, 1.82, 54.61], [0.21, 13.49, 54.77], [0.22, 13.49, 51.64], [-1.2, 1.8, 51.53], [-1.2, 1.81, 48.25], [0.22, 13.49, 48.25], [0.22, 13.49, 44.99], [-1.2, 1.81, 44.99], [-1.2, 1.81, 41.72], [0.22, 13.49, 41.72], [0.2, 13.52, 38.54], [-1.15, 1.8, 38.49], [-0.79, 1.64, 34.88], [0.26, 13.39, 35.32], [4.47, 4.74, 54.61], [-1.2, 9.11, 54.77], [-1.19, 9.11, 51.64], [4.48, 4.72, 51.53], [4.48, 4.73, 48.25], [-1.2, 9.11, 48.25], [-1.2, 9.11, 44.99], [4.48, 4.73, 44.99], [4.48, 4.73, 41.72], [-1.2, 9.11, 41.72], [-1.33, 9.17, 38.47], [4.47, 4.76, 38.48], [4.27, 5.07, 34.86], [-1.39, 9.25, 35.35]], "relaxed_positions_A": [[3.54, 5.75, 6.67], [0.0, 8.87, 6.67], [-0.0, 5.17, 6.93], [-3.54, 9.45, 6.92], [-1.77, 10.96, 8.58], [1.77, 3.66, 8.58], [0.0, 9.43, 10.18], [3.55, 5.18, 10.18], [-3.55, 8.82, 10.53], [0.0, 5.79, 10.53], [0.0, 9.44, 13.83], [3.55, 5.16, 13.83], [-3.55, 8.83, 14.16], [0.0, 5.78, 14.16], [-5.32, 7.3, 15.78], [-1.77, 7.3, 15.78], [3.55, 5.78, 17.4], [0.0, 8.83, 17.4], [0.0, 5.16, 17.73], [-3.55, 9.44, 17.73], [3.55, 5.79, 21.02], [0.0, 8.82, 21.02], [0.0, 5.18, 21.35], [-3.55, 9.43, 21.35], [-1.77, 10.96, 22.97], [1.77, 3.65, 22.97], [0.0, 9.43, 24.59], [3.55, 5.18, 24.59], [-3.55, 8.82, 24.92], [0.0, 5.79, 24.92], [-0.01, 9.41, 28.22], [3.53, 5.15, 28.18], [-3.55, 8.85, 28.57], [-0.02, 5.71, 28.6], [-5.3, 7.27, 30.14], [-1.76, 7.3, 30.2], [3.6, 5.64, 31.7], [0.05, 8.7, 31.87], [-0.01, 5.06, 32.18], [-3.55, 9.44, 32.19], [-3.55, 5.75, 6.67], [0.0, 1.57, 6.67], [-0.0, 12.48, 6.93], [3.55, 9.45, 6.92], [-1.77, 3.66, 8.58], [1.77, 10.96, 8.58], [0.0, 2.12, 10.18], [-3.55, 5.18, 10.18], [3.55, 8.82, 10.53], [0.0, 13.09, 10.53], [0.0, 2.14, 13.83], [-3.55, 5.16, 13.83], [3.55, 8.83, 14.16], [0.0, 13.08, 14.16], [1.77, 7.3, 15.78], [5.32, 7.3, 15.78], [-3.55, 5.78, 17.4], [0.0, 1.53, 17.4], [0.0, 12.47, 17.73], [3.55, 9.44, 17.73], [-3.55, 5.79, 21.02], [0.0, 1.51, 21.02], [0.0, 12.48, 21.35], [3.55, 9.43, 21.35], [-1.77, 3.65, 22.97], [1.77, 10.96, 22.97], [0.0, 2.12, 24.59], [-3.55, 5.18, 24.59], [3.55, 8.82, 24.92], [0.0, 13.09, 24.92], [-0.02, 2.11, 28.2], [-3.54, 5.16, 28.21], [3.53, 8.82, 28.55], [0.0, 13.06, 28.5], [1.74, 7.3, 30.17], [5.29, 7.27, 30.15], [-3.61, 5.8, 31.81], [-0.07, 1.51, 31.73], [-0.0, 12.4, 32.01], [3.52, 9.37, 32.19], [-4.04, 7.69, 54.61], [-2.62, 4.75, 54.78], [-2.61, 4.75, 51.64], [-4.03, 7.67, 51.54], [-4.03, 7.68, 48.25], [-2.61, 4.75, 48.25], [-2.61, 4.75, 44.99], [-4.03, 7.68, 44.99], [-4.03, 7.68, 41.73], [-2.61, 4.75, 41.73], [-2.57, 4.7, 38.41], [-4.04, 7.63, 38.41], [-3.94, 7.06, 34.87], [-2.44, 4.5, 35.21], [0.22, 6.23, 54.61], [1.64, 3.29, 54.78], [1.65, 3.29, 51.64], [0.23, 6.21, 51.54], [0.23, 6.21, 48.25], [1.65, 3.29, 48.25], [1.65, 3.29, 44.99], [0.23, 6.21, 44.99], [0.23, 6.21, 41.73], [1.65, 3.29, 41.73], [1.69, 3.25, 38.34], [0.24, 6.24, 38.42], [0.21, 6.58, 35.41], [1.67, 3.41, 35.07], [1.63, 10.61, 54.61], [3.06, 7.67, 54.78], [3.07, 7.67, 51.64], [1.65, 10.59, 51.54], [1.65, 10.6, 48.25], [3.06, 7.68, 48.25], [3.06, 7.68, 44.99], [1.65, 10.6, 44.99], [1.65, 10.6, 41.73], [3.06, 7.68, 41.73], [3.14, 7.69, 38.51], [1.63, 10.59, 38.42], [1.46, 10.48, 35.39], [3.11, 7.8, 35.34], [-1.2, 1.85, 54.61], [0.22, 13.52, 54.78], [0.23, 13.52, 51.64], [-1.19, 1.82, 51.54], [-1.19, 1.83, 48.25], [0.23, 13.52, 48.25], [0.23, 13.52, 44.99], [-1.19, 1.83, 44.99], [-1.19, 1.83, 41.73], [0.23, 13.52, 41.73], [0.21, 13.54, 38.54], [-1.15, 1.82, 38.46], [-0.82, 1.63, 34.93], [0.27, 13.39, 35.33], [4.47, 4.77, 54.61], [-1.2, 9.14, 54.78], [-1.19, 9.13, 51.64], [4.48, 4.75, 51.54], [4.48, 4.75, 48.25], [-1.19, 9.14, 48.25], [-1.19, 9.14, 44.99], [4.48, 4.75, 44.99], [4.48, 4.75, 41.73], [-1.19, 9.14, 41.73], [-1.32, 9.18, 38.47], [4.46, 4.79, 38.45], [4.3, 5.02, 34.97], [-1.41, 9.26, 35.34]], "largest_force_eV_per_A": 0.061}, "notes_on_the_results": {"warnings": ["Over the whole zone, and with spin–orbit coupling, HSE06 leaves Ba₂ZnBi₂ next to no gap, so it has no band edges to line up.", "Spin–orbit coupling may close or invert PbTe's gap, so its edges may be out by a few tenths of an eV.", "The comparison with measurements had no search of the whole zone, and took every spin–orbit shift from r²SCAN, so it doesn't test how the edges of PbTe are found here."], "why_null": "Values of valence_offset_eV, conduction_offset_eV, interface_dipole_eV, alignment, hse06_gap_eV, bare_ionisation_energy_eV and bare_electron_affinity_eV that aren't known to be sound are left out."}, "run_times": ["structure search with the learned potential PET-MAD and D3 (150 atoms): 179 s on 16 vCPUs (AMD EPYC).", "r²SCAN+rVV10 potentials and edges of a bulk crystal in our DFT code, 2 runs (2 to 10 atoms): 8 to 13 s each on 16 vCPUs (AMD EPYC, Intel Xeon).", "HSE06 band edges of a bulk crystal in our DFT code, 2 runs (2 to 10 atoms): 7 to 21 s each on 16 vCPUs (AMD EPYC).", "r²SCAN+rVV10 relaxation of a slab in our DFT code, 3 runs (70 to 150 atoms): 50 to 790 s each on 16 vCPUs (AMD EPYC, Intel Xeon).", "r²SCAN+rVV10 single point of a slab in our DFT code, 3 runs (70 to 150 atoms): 55 to 340 s each on 16 vCPUs (AMD EPYC, Intel Xeon).", "HSE06 band edges of Ba₂ZnBi₂, at listed points and over the zone, in our DFT code (10 atoms): 18 s on 16 vCPUs (AMD EPYC).", "HSE06 band edges of Ba₂ZnBi₂ over the zone, without and with spin–orbit coupling, each started from r²SCAN, in our DFT code (10 atoms): 256 s on 16 vCPUs (Intel Xeon).", "HSE06 band edges of PbTe, at listed points and over the zone, in our DFT code (2 atoms): 8 s on 16 vCPUs (AMD EPYC).", "HSE06 band edges of PbTe over the zone, without and with spin–orbit coupling, each started from r²SCAN, in our DFT code (2 atoms): 23 s on 16 vCPUs (Intel Xeon)."]}